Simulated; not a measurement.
{"material": "P4₂/nmc HfO₂(001) on Pbca PdSe₂(001)", "family": "junctions of semiconductors and insulators", "design": {"substrate": "PdSe2", "film": "HfO2 P4_2/nmc", "fit": 1}, "method": "One abrupt interface between two stoichiometric slabs in vacuum, at 0 K, with the film strained to the substrate. Indices are on the axes of each space group's standard setting. Each crystal was relaxed beforehand in r²SCAN+rVV10 in VASP. The learned potential PET-MAD ranked its faces and endings, and with D3 chose the arrangement, and but for magnetic metals and some other magnets set the film's thinning and inner displacements and each slab's far face, which DFT holds as they are. r²SCAN+rVV10 in our DFT code (PAW, 480 eV, dipole correction) relaxed up to 6 Å on each side of the interface, and the same atoms of each slab alone, for up to three pairs of endings. The values are those of the pair with the highest work of separation less the cost of its two cuts, which is the potential's less what the bare slabs gain in DFT. Band edges are those of the unstrained bulk crystals in HSE06, plus any spin–orbit shift, lined up by the atoms' potentials in each slab's middle, and followed to the interface along any field there. The spin–orbit shifts of PdSe₂ are HSE06's own, on that build. They're how far the whole zone's edges move, against the mean potential, when the coupling is turned on. The spin–orbit shifts of HfO₂ are from r²SCAN in VASP.", "check_against_measurements": {"summary": "The valence offsets were compared with published measurements on 103 pairs, whatever face was measured, and the conduction offsets on 40, many of them derived from measured gaps. They were 0.91 and 0.93 eV off (root mean square). Half of the valence offsets were within 0.38 eV, but 19 missed by over 1 eV, and the worst by 3.9 eV. Sorted afterwards, those with a face that is said to be made neutral by a partly filled plane, or with a warning of a field, did no better than predicting no change, and those with a gap of over 6 eV were about 1.2 eV off. The work and the dipole are unchecked. About a fifth of the library was added after this comparison: most of its magnets, ordered alloys and semimetals, every crystal of over 24 atoms, and those with Pr, Nd or a noble gas.", "properties": {"valence offset": {"bar": "missed, with a mean error in a change of 0.92 eV, against a bar of 0.35 and 1.76 for predicting no change", "least_change_taken_as_resolved": "0.95 eV"}, "conduction offset": {"bar": "missed, with a mean error in a change of 0.70 eV, against a bar of 0.35 and 1.42 for predicting no change", "least_change_taken_as_resolved": "0.95 eV"}}}, "warnings": ["Nothing tests how far the two crystals would react in time, or whether this interface could be grown. Other faces, endings or oxygen contents can give very different values."], "caution": "Some of these results are doubtful; see the notes after them.", "substrate": {"formula": "PdSe2", "space_group": "Pbca", "lattice_lengths_A": [5.777, 5.901, 7.745], "face": "(001)", "cells_in_the_ending": 1, "outer_planes_before_relaxing": "Se₂, Pd₂ at 0.7 Å, Se₂ at 1.4 Å", "on_the_relaxed_bare_face": "each element's outermost atom lies at a depth of 0.0 Å for Se and 0.8 Å for Pd", "hse06_gap_eV": 0.6, "r2scan_rvv10_gap_without_spin_orbit_coupling_eV": 0.07, "spin_orbit_coupling_included": true, "bare_ionisation_energy_eV": 5.09, "bare_electron_affinity_eV": 4.49}, "film": {"formula": "HfO2", "space_group": "P4_2/nmc", "lattice_lengths_A": [3.564, 3.564, 5.152], "face": "(001)", "cells_in_the_ending": 1, "outer_planes_before_relaxing": "O, Hf at 1.0 Å, O at 2.1 Å, O at 2.6 Å", "on_the_relaxed_bare_face": "each element's outermost atom lies at a depth of 0.0 Å for O and 0.8 Å for Hf", "note": "The lattice lengths are the unstrained crystal's, and the bare levels the strained film's.", "hse06_gap_eV": 6.3, "r2scan_rvv10_gap_without_spin_orbit_coupling_eV": 5.16, "spin_orbit_coupling_included": true, "bare_ionisation_energy_eV": 8.76, "bare_electron_affinity_eV": 2.46}, "fit": "5 cells of HfO₂(001) on 2 of PdSe₂(001), with [2-10] along [110], in 68.2 Å² and 177 atoms; the film is strained by +4.7% and +2.5% in the plane and −1.3% along its normal", "values": {"valence_offset_eV": -3.47, "conduction_offset_eV": 2.23, "work_of_separation_J_per_m2": 0.38, "shortest_distance_across_A": 2.76, "interface_dipole_eV": 0.21, "alignment": "straddling (type I), with the lower conduction edge in PdSe₂ and the higher valence edge in PdSe₂"}, "standard_errors": {}, "definitions": {"valence_offset_eV": "The film's valence edge less the substrate's.", "conduction_offset_eV": "The film's conduction edge less the substrate's.", "work_of_separation_J_per_m2": "The energy to part the interface into two relaxed slabs, with the film still strained.", "shortest_distance_across_A": "The shortest distance between an atom of the substrate and one of the film.", "interface_dipole_eV": "How far joining raises the film's levels against the substrate's, from where a common vacuum level puts them."}, "search": ["the learned potential PET-MAD, with D3's dispersion, relaxed 32 placings, and has a work of separation of 0.37 J/m² for this one", "PdSe₂ ends, before relaxing and in one cell of its face, in Se₂, Pd₂ at 0.7 Å, Se₂ at 1.4 Å", "HfO₂ ends, before relaxing and in one cell of its face, in O, Hf at 1.0 Å, O at 2.1 Å, O at 2.6 Å"], "other_endings": [], "bonding": "shortest distance across 2.76 Å (O–Se, the film's atom first); contacts within 1.17 times their covalent radii and 0.7 Å of both atoms' shortest: Hf–Se 2.9 per nm² at 3.09–3.16 Å", "structure": {"cell_A": [[5.777, 5.901, 0.0], [-5.777, 5.901, 0.0], [0.0, 0.0, 53.76]], "symbols": "Se Se Pd Pd Se Se Se Se Pd Pd Se Se Se Se Pd Pd Se Se Se Se Pd Pd Se Se Se Se Pd Pd Se Se Se Se Pd Pd Se Se Se Se Pd Pd Se Se Se Se Pd Pd Se Se Se Se Pd Pd Se Se Se Se Pd Pd Se Se Se Se Pd Pd Se Se Se Se Pd Pd Se Se O Hf O O Hf O O Hf O O Hf O O Hf O O Hf O O Hf O O Hf O O Hf O O Hf O O Hf O O Hf O O Hf O O Hf O O Hf O O Hf O O Hf O O Hf O O Hf O O Hf O O Hf O O Hf O O Hf O O Hf O O Hf O O Hf O O Hf O O Hf O O Hf O O Hf O O Hf O O Hf O O Hf O O Hf O O Hf O", "substrate_atoms": 72, "positions_from_the_learned_potential_A": [[-0.63, 11.13, 6.61], [-2.25, 8.18, 6.6], [-2.86, 5.94, 7.39], [-0.02, 2.99, 7.39], [0.64, 0.72, 8.05], [2.25, 3.67, 8.05], [-2.25, 6.59, 10.42], [-0.64, 9.54, 10.42], [0.0, 0.0, 11.12], [2.89, 2.95, 11.12], [2.24, 5.2, 11.84], [0.65, 2.25, 11.84], [-0.65, 11.1, 14.27], [-2.24, 8.15, 14.27], [-2.89, 5.9, 14.99], [0.0, 2.95, 14.99], [0.65, 0.7, 15.72], [2.24, 3.65, 15.72], [-2.24, 6.6, 18.14], [-0.65, 9.55, 18.14], [0.0, 0.0, 18.87], [2.89, 2.95, 18.87], [2.24, 5.2, 19.59], [0.65, 2.25, 19.59], [-0.65, 11.1, 22.02], [-2.24, 8.15, 22.02], [-2.89, 5.9, 22.74], [0.0, 2.95, 22.74], [0.64, 0.69, 23.45], [2.24, 3.64, 23.45], [-2.19, 6.65, 25.87], [-0.68, 9.52, 25.78], [5.75, 5.91, 26.34], [2.87, 2.97, 26.57], [2.28, 5.22, 27.38], [0.63, 2.19, 27.23], [-0.63, 5.23, 6.61], [3.53, 8.18, 6.6], [2.92, 5.94, 7.39], [-0.02, 8.89, 7.39], [0.64, 6.62, 8.05], [-3.52, 3.67, 8.05], [3.53, 6.59, 10.42], [-0.64, 3.64, 10.42], [0.0, 5.9, 11.12], [2.89, 8.85, 11.12], [-3.53, 5.2, 11.84], [0.65, 8.15, 11.84], [-0.65, 5.2, 14.27], [3.53, 8.15, 14.27], [2.89, 5.9, 14.99], [0.0, 8.85, 14.99], [0.65, 6.6, 15.72], [-3.53, 3.65, 15.72], [3.53, 6.6, 18.14], [-0.65, 3.65, 18.14], [0.0, 5.9, 18.87], [2.89, 8.85, 18.87], [-3.53, 5.2, 19.59], [0.65, 8.15, 19.59], [-0.65, 5.2, 22.02], [3.53, 8.15, 22.02], [2.89, 5.9, 22.74], [0.0, 8.85, 22.74], [0.64, 6.59, 23.45], [-3.53, 3.64, 23.45], [3.47, 6.6, 25.81], [-0.6, 3.73, 25.91], [0.04, 5.97, 26.66], [-2.89, 3.0, 26.41], [-3.61, 5.22, 27.11], [0.69, 8.26, 27.26], [-0.18, 0.33, 47.16], [-4.17, 5.63, 46.3], [-3.84, 7.48, 45.51], [4.97, 6.48, 44.44], [-0.48, 2.39, 43.62], [1.38, 2.09, 42.74], [-0.83, 1.28, 41.82], [1.01, 1.05, 40.88], [1.59, 2.82, 39.89], [-0.72, 1.63, 39.35], [-0.14, 3.4, 38.36], [1.59, 2.82, 37.34], [-0.72, 1.64, 36.81], [1.01, 1.05, 35.8], [1.32, 2.91, 34.86], [-1.23, 1.83, 34.03], [-0.85, 3.64, 33.16], [0.99, 3.33, 32.27], [-1.17, 2.64, 31.22], [0.64, 2.35, 30.37], [1.17, 4.11, 29.64], [-2.49, 5.05, 47.16], [-0.71, 4.45, 46.3], [-0.37, 6.3, 45.51], [-3.12, 5.3, 44.44], [-2.79, 7.11, 43.62], [-0.93, 6.81, 42.74], [-3.14, 6.0, 41.82], [-1.3, 5.77, 40.88], [-0.72, 7.54, 39.89], [-3.03, 6.36, 39.35], [-2.45, 8.13, 38.36], [-0.72, 7.54, 37.34], [-3.03, 6.36, 36.81], [-1.3, 5.77, 35.8], [-0.97, 7.62, 34.87], [-3.55, 6.57, 34.02], [-3.19, 8.38, 33.15], [-1.31, 8.07, 32.29], [-3.5, 7.38, 31.2], [-1.65, 7.09, 30.43], [-1.19, 8.81, 29.59], [-1.33, 8.59, 47.16], [0.45, 7.99, 46.3], [0.78, 9.84, 45.51], [-1.97, 8.84, 44.44], [4.15, 4.75, 43.62], [0.23, 10.35, 42.74], [-1.99, 9.54, 41.82], [-0.14, 9.31, 40.88], [0.44, 11.08, 39.89], [3.91, 4.0, 39.35], [4.48, 5.76, 38.36], [0.44, 11.08, 37.34], [3.9, 4.0, 36.81], [-0.14, 9.31, 35.8], [0.19, 11.16, 34.87], [3.37, 4.2, 34.02], [3.75, 6.02, 33.15], [-0.17, 11.58, 32.31], [3.43, 5.03, 31.23], [-0.52, 10.58, 30.44], [0.03, 0.47, 29.61], [2.13, 7.41, 47.16], [3.91, 6.81, 46.3], [-1.53, 2.76, 45.51], [1.5, 7.66, 44.44], [1.83, 9.47, 43.62], [-2.08, 3.27, 42.74], [1.48, 8.36, 41.82], [3.32, 8.13, 40.88], [-1.87, 4.0, 39.89], [1.6, 8.72, 39.35], [-3.61, 4.58, 38.36], [-1.87, 4.0, 37.34], [1.59, 8.72, 36.81], [3.32, 8.13, 35.8], [-2.13, 4.08, 34.87], [1.08, 8.93, 34.02], [-4.32, 4.83, 33.16], [-2.45, 4.53, 32.3], [1.16, 9.74, 31.22], [-2.78, 3.56, 30.42], [-2.16, 5.26, 29.63], [0.98, 3.87, 47.16], [2.76, 3.27, 46.3], [3.1, 5.12, 45.51], [0.35, 4.12, 44.44], [0.68, 5.93, 43.62], [2.54, 5.63, 42.74], [0.32, 4.82, 41.82], [2.17, 4.59, 40.88], [2.75, 6.36, 39.89], [0.44, 5.18, 39.35], [1.01, 6.95, 38.36], [2.75, 6.36, 37.34], [0.44, 5.18, 36.81], [2.17, 4.59, 35.8], [2.47, 6.45, 34.86], [-0.08, 5.38, 34.01], [0.31, 7.19, 33.15], [2.18, 6.93, 32.27], [0.03, 6.27, 31.21], [1.84, 5.94, 30.37], [2.38, 7.69, 29.56]], "relaxed_positions_A": [[-0.63, 11.13, 6.61], [-2.25, 8.18, 6.6], [-2.86, 5.94, 7.39], [-0.02, 2.99, 7.39], [0.64, 0.72, 8.05], [2.25, 3.67, 8.05], [-2.25, 6.59, 10.42], [-0.64, 9.54, 10.42], [0.0, 0.0, 11.12], [2.89, 2.95, 11.12], [2.24, 5.2, 11.84], [0.65, 2.25, 11.84], [-0.65, 11.1, 14.27], [-2.24, 8.15, 14.27], [-2.89, 5.9, 14.99], [0.0, 2.95, 14.99], [0.65, 0.7, 15.72], [2.24, 3.65, 15.72], [-2.24, 6.6, 18.14], [-0.65, 9.55, 18.14], [0.0, 0.0, 18.87], [2.89, 2.95, 18.87], [2.24, 5.2, 19.59], [0.65, 2.25, 19.59], [-0.65, 11.1, 22.02], [-2.24, 8.15, 22.02], [-2.89, 5.9, 22.74], [0.0, 2.95, 22.74], [0.65, 0.7, 23.46], [2.24, 3.65, 23.45], [-2.18, 6.67, 25.89], [-0.68, 9.54, 25.78], [5.76, 5.92, 26.33], [2.87, 2.98, 26.62], [2.29, 5.23, 27.41], [0.63, 2.2, 27.23], [-0.63, 5.23, 6.61], [3.53, 8.18, 6.6], [2.92, 5.94, 7.39], [-0.02, 8.89, 7.39], [0.64, 6.62, 8.05], [-3.52, 3.67, 8.05], [3.53, 6.59, 10.42], [-0.64, 3.64, 10.42], [0.0, 5.9, 11.12], [2.89, 8.85, 11.12], [-3.53, 5.2, 11.84], [0.65, 8.15, 11.84], [-0.65, 5.2, 14.27], [3.53, 8.15, 14.27], [2.89, 5.9, 14.99], [0.0, 8.85, 14.99], [0.65, 6.6, 15.72], [-3.53, 3.65, 15.72], [3.53, 6.6, 18.14], [-0.65, 3.65, 18.14], [0.0, 5.9, 18.87], [2.89, 8.85, 18.87], [-3.53, 5.2, 19.59], [0.65, 8.15, 19.59], [-0.65, 5.2, 22.02], [3.53, 8.15, 22.02], [2.89, 5.9, 22.74], [0.0, 8.85, 22.74], [0.65, 6.6, 23.45], [-3.53, 3.65, 23.45], [3.47, 6.61, 25.82], [-0.6, 3.75, 25.91], [0.04, 5.98, 26.71], [-2.89, 3.0, 26.41], [-3.62, 5.21, 27.1], [0.7, 8.27, 27.28], [-0.18, 0.31, 47.16], [-4.18, 5.61, 46.3], [-3.84, 7.46, 45.51], [4.96, 6.46, 44.44], [-0.48, 2.37, 43.62], [1.38, 2.07, 42.74], [-0.84, 1.26, 41.82], [1.01, 1.03, 40.88], [1.59, 2.8, 39.89], [-0.72, 1.61, 39.35], [-0.15, 3.38, 38.36], [1.59, 2.8, 37.35], [-0.72, 1.62, 36.81], [1.01, 1.03, 35.8], [1.31, 2.89, 34.87], [-1.24, 1.81, 34.04], [-0.85, 3.62, 33.17], [0.99, 3.31, 32.3], [-1.16, 2.65, 31.23], [0.65, 2.36, 30.39], [1.17, 4.12, 29.67], [-2.5, 5.03, 47.16], [-0.71, 4.43, 46.3], [-0.38, 6.28, 45.51], [-3.13, 5.28, 44.44], [-2.79, 7.09, 43.62], [-0.93, 6.79, 42.74], [-3.15, 5.98, 41.82], [-1.3, 5.75, 40.88], [-0.72, 7.52, 39.89], [-3.03, 6.34, 39.35], [-2.46, 8.1, 38.36], [-0.72, 7.52, 37.35], [-3.03, 6.34, 36.81], [-1.3, 5.75, 35.8], [-0.98, 7.6, 34.87], [-3.56, 6.55, 34.03], [-3.18, 8.35, 33.16], [-1.32, 8.06, 32.31], [-3.49, 7.38, 31.21], [-1.64, 7.11, 30.43], [-1.17, 8.82, 29.6], [-1.34, 8.57, 47.16], [0.44, 7.97, 46.3], [0.78, 9.82, 45.51], [-1.97, 8.82, 44.44], [4.14, 4.73, 43.62], [0.22, 10.33, 42.74], [-1.99, 9.52, 41.82], [-0.15, 9.29, 40.88], [0.43, 11.06, 39.89], [3.9, 3.97, 39.35], [4.48, 5.74, 38.36], [0.43, 11.06, 37.35], [3.9, 3.98, 36.81], [-0.15, 9.29, 35.8], [0.18, 11.14, 34.88], [3.36, 4.18, 34.03], [3.74, 6.0, 33.16], [-0.17, 11.57, 32.32], [3.43, 5.04, 31.24], [-0.51, 10.6, 30.45], [0.04, 0.48, 29.63], [2.13, 7.39, 47.16], [3.91, 6.79, 46.3], [-1.53, 2.74, 45.51], [1.5, 7.64, 44.44], [1.83, 9.45, 43.62], [-2.09, 3.25, 42.74], [1.47, 8.34, 41.82], [3.32, 8.11, 40.88], [-1.88, 3.98, 39.89], [1.59, 8.7, 39.35], [-3.61, 4.56, 38.36], [-1.88, 3.98, 37.35], [1.59, 8.7, 36.81], [3.32, 8.11, 35.8], [-2.14, 4.06, 34.87], [1.07, 8.91, 34.03], [-4.33, 4.81, 33.17], [-2.45, 4.51, 32.32], [1.16, 9.76, 31.23], [-2.78, 3.58, 30.43], [-2.15, 5.27, 29.64], [0.97, 3.85, 47.16], [2.75, 3.25, 46.3], [3.09, 5.1, 45.51], [0.34, 4.1, 44.44], [0.67, 5.91, 43.62], [2.53, 5.61, 42.74], [0.32, 4.8, 41.82], [2.16, 4.57, 40.88], [2.74, 6.34, 39.89], [0.43, 5.15, 39.35], [1.01, 6.92, 38.36], [2.74, 6.34, 37.35], [0.43, 5.16, 36.81], [2.16, 4.57, 35.8], [2.46, 6.43, 34.87], [-0.09, 5.36, 34.02], [0.31, 7.17, 33.16], [2.17, 6.92, 32.29], [0.03, 6.27, 31.21], [1.85, 5.96, 30.38], [2.39, 7.7, 29.59]], "largest_force_eV_per_A": 0.053}, "notes_on_the_results": {"warnings": ["In the slab of HfO₂, the elements' potentials have shifted from the bulk's by amounts that differ by 0.28 eV, and their mean places its edges.", "The joined cell has rearranged, moving an atom of Hf in HfO₂ by 1.5 Å, and another search could end elsewhere.", "Alone, the slab of HfO₂ has rearranged, moving an atom of Hf by 1.4 Å, much as in the joined cell. Its bare levels are that slab's, and the work is measured against it.", "In the joined cell, through much of the slab of HfO₂, some distances between neighbours have changed by about 0.6 Å beyond any strain, so it may no longer have the structure that is named.", "The comparison with measurements had no search of the whole zone, and took every spin–orbit shift from r²SCAN, so it doesn't test how the edges of PdSe₂ are found here."]}, "run_times": ["structure search with the learned potential PET-MAD and D3 (177 atoms): 407 s on 16 vCPUs (Intel Xeon).", "r²SCAN+rVV10 potentials and edges of a bulk crystal in our DFT code, 2 runs (6 to 12 atoms): 4 to 7 s each on 16 vCPUs (AMD EPYC).", "HSE06 band edges of a bulk crystal in our DFT code, 2 runs (6 to 12 atoms): 7 to 19 s each on 16 vCPUs (AMD EPYC).", "r²SCAN+rVV10 relaxation of a slab in our DFT code, 3 runs (72 to 177 atoms): 74 to 811 s each on 16 vCPUs (AMD EPYC, Intel Xeon).", "r²SCAN+rVV10 single point of a slab in our DFT code, 3 runs (72 to 177 atoms): 100 to 1,101 s each on 16 vCPUs (AMD EPYC, Intel Xeon).", "HSE06 band edges of PdSe₂, at listed points and over the zone, in our DFT code (12 atoms): 21 s on 16 vCPUs (AMD EPYC).", "HSE06 band edges of PdSe₂ over the zone, without and with spin–orbit coupling, each started from r²SCAN, in our DFT code (12 atoms): 339 s on 16 vCPUs (Intel Xeon).", "HSE06 band edges of HfO₂, at listed points and over the zone, in our DFT code (6 atoms): 7 s on 16 vCPUs (AMD EPYC)."]}